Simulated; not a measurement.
{"reaction": "RhH(CO)3 + GeH4 → RhH2(GeH3)(CO)3", "what": "Oxidative addition in the gas: the metal inserts into the Ge–H bond of GeH4.", "about": "One reaction of two uncharged molecules in the gas. The first is a precursor for atomic layer or chemical vapour deposition, a fragment of one or the product of its earlier exchanges, and the other a co-reactant, etchant, by-product or radical that it may meet. Such reactions run where doses overlap, and are only analogues of those on a surface. The reaction was listed by rule, so the same pair may react faster in another way, and its molecules may never have been made. Each is taken as a monomer, though some, such as BH3 and many of Al's, dimerise. Formulas show which atoms are joined, and no multiple bonds.", "method": {"program": "PySCF 2.15.1, in Gaussian basis sets with density fitting. Elements beyond Kr have scalar-relativistic core potentials, and lighter ones no relativity.", "search": "The learned potential OrbMol-v2 searched each molecule's shapes, conformers and spins. It sought the path from random guesses with the bonds half made, and by drawing the free molecules together, and followed each saddle down on both sides. Isomers of one complex are taken to interconvert freely.", "structures": "The lowest few forms of each molecule and the lowest path's saddles were relaxed in ωB97X-D3(BJ), in def2-TZVP with def2-SVP on C and H. So were that path's intermediates, and the reactants' complex and the deepest one where the potential binds them by over 34 kJ/mol, in one whole spin. That functional also gave the harmonic vibrations (by finite differences), the dipoles, the Mayer bond orders and the Hirshfeld charges, whose free atoms are spherical, spin-restricted Hartree–Fock ones.", "energies": "Single points on those structures in def2-TZVPD, with no counterpoise correction. ωB97M-V is the main method, and each molecule has the spin that is lowest in it. Open shells are unrestricted, and so is a singlet saddle, pair's complex or molecule with a partly filled d shell, where ωB97X-D3(BJ) finds that lower. Those states were tested for stability only in that functional, from which the others start. The d⁰ molecules of Cr, Ru and Os were tested too, unless a doubt says otherwise, but are taken as open shells only where all four functionals prefer that by 8 kJ/mol or more, since exact exchange favours it. Other singlet molecules are restricted and untested. r²SCAN has no exact exchange, and usually puts barriers too low. Spin–orbit coupling is left out, but for the levels of free O, OH and halogen atoms, which are from separate first-order PBE0 runs in our DFT code.", "CCSD(T)": "On restricted Hartree–Fock orbitals with a frozen core, in def2-TZVPP, plus MP2's change on going to def2-QZVPP. It isn't extrapolated to a complete basis. Transition metals' outer s and p shells, and the d shells of Ga to Br and In to I, are correlated in these valence bases with no counterpoise correction, which overbinds their saddles and complexes (by up to 26 kJ/mol, or 39%, in a few tests in MP2).", "thermal_terms": "Ideal gases at 1 bar, of rigid rotors with unscaled harmonic vibrations, each in one conformer. The entropy of modes under about 100 cm⁻¹ is damped by Grimme's formula. All the methods share these terms.", "rates": "Transition-state theory from the free reactants over each saddle, with Eckart's tunnelling. That is in series with their meeting, as hard spheres 5 Å across, and with the products' parting, by detailed balance with such a meeting (or for a single product, with its falling apart at kT/h). They're forward rates, in the limit of high pressure, with any complex in a steady state. An error of 10 kJ/mol changes one eightfold at 300 °C. The shared entropies' error can be tenfold too, and isn't in the spread."}, "known_errors": ["Against measurements on small molecules, ωB97M-V missed three of our five marks. Its reaction enthalpies are off by 7 kJ/mol on average (8%) in 27 cases with no transition metal, which passed, and by 20 (24%) in 14 with one, which missed. Its 16 rates of abstraction are off threefold on average, which passed. Its 12 other rates are off twentyfold, and their changes between like cases by 106%, which missed. The worst are its only two of transition metals: Ti(NMe2)4 with NH3 is ten million times too slow, for no known reason, and Fe(CO)4 with H2, which changes spin, 20,000 times too fast. Its 20 activation energies are off by 7 kJ/mol (42%), which missed. In that order CCSD(T), which lacks that Ti case, is off by 6%, 16%, elevenfold, eightfold and 21%. Four more cases have no calculated rate. Nearly all the rates are of silanes and germanes, and none is of Mo, W, Ru, Rh or Ir, nor of an exchange between centres, a silylation, an addition to an oxo or a transfer of O.", "In 47 random cases with a rate, most of them small, a separate search from other random starts gave one over ten times higher in 1 (2%), by 300,000 times, and over ten times lower in 2.", "DFT refines only the potential's lowest saddle for a stage, unless that fails. "], "molecules": {"RhH(CO)3": {"spin": "singlet", "charges_e": ["Rh +0.07"], "dipole_D": 0.82, "symmetry_number": 2}, "GeH4": {"spin": "singlet", "reacting_bonds": ["Ge–H 1.53 Å, order 0.96"], "charges_e": ["Ge +0.24"], "dipole_D": 0.0, "symmetry_number": 12}, "RhH2(GeH3)(CO)3": {"spin": "singlet", "reacting_bonds": ["Rh–Ge 2.44 Å, order 0.78", "Rh–H 1.58 Å, order 0.81"], "charges_e": ["Rh +0.17"], "dipole_D": 2.08, "symmetry_number": 1}}, "the_parted_bond_in_the_product": "Ge–H 2.54 Å, order 0.07", "reaction_enthalpy_at_298_K_kJ_mol": {"ωB97M-V": -62.8, "PW6B95-D3(BJ)": -46.4, "PBE0-D3(BJ)": -61.3, "r²SCAN-D4": -68.8, "CCSD(T)": -68.2, "range": "22.4 kJ/mol, 36% of their mean size", "signs": "agree"}, "of_which_zero_point_kJ_mol": 9.5, "reaction_entropy_at_298_K_J_mol_K": -145.9, "ωB97M-V_reaction_free_energy_at_1_bar_kJ_mol": {"100 °C": -7.7, "200 °C": 7.6, "300 °C": 22.9, "400 °C": 38.1}, "paths": [{"whole_spin": "singlet", "tries": 64, "path": "The lowest found. A lower one may exist.", "stages": [{"no_barrier": "On the potential the free reactants can fall together into the product with no barrier. ωB97X-D3(BJ) single points at 23 places on that approach, from +1 to -91 kJ/mol over those molecules in their lowest spins, show none over 4 kJ/mol, though one between two of them wouldn't show, and that functional and basis tend to bind more than ωB97M-V does."}]}], "rates": {"no_saddle": "The methods enter only by the reaction's free energy, so their agreement says nothing of the rate's error.", "°C": [100, 200, 300, 400], "log10_rate_constant_cm3_per_molecule_and_s": {"ωB97M-V": [-9.5, -9.5, -9.5, -9.5], "PW6B95-D3(BJ)": [-9.5, -9.6, -9.8, -10.2], "PBE0-D3(BJ)": [-9.5, -9.5, -9.5, -9.5], "r²SCAN-D4": [-9.5, -9.5, -9.4, -9.4], "CCSD(T)": [-9.5, -9.5, -9.4, -9.4], "range": [0.0, 0.1, 0.4, 0.8]}, "ωB97M-V_log10_chance_per_collision": [0.0, 0.0, 0.0, -0.1], "ωB97M-V_limited_at_300_°C_by": "the reactants' meeting, so this is only a ceiling, and the need to line up can make the real rate far lower"}, "doubts": ["A single product has to lose its energy in collisions, so at a reactor's low pressure the rate can be far lower, or the product may fall apart in another way."], "run_times": ["search over shapes, conformers and spins, with the learned potential OrbMol-v2, 3 runs (5 to 13 atoms): 10 to 33 s each on 4 vCPUs (AMD EPYC, Intel Xeon).", "ωB97X-D3(BJ) relaxations and vibrations, and single points in four functionals, in PySCF (8 atoms): 1,799 s on 16 vCPUs (Intel Xeon).", "ωB97X-D3(BJ) relaxations and vibrations, and single points in four functionals, in PySCF (5 atoms): 24 s on 4 vCPUs (AMD EPYC).", "ωB97X-D3(BJ) relaxations and vibrations, and single points in four functionals, in PySCF (13 atoms): 1,811 s on 8 vCPUs (AMD EPYC).", "search for a reaction's path, with the learned potential OrbMol-v2 (13 atoms): 286 s on 16 vCPUs (AMD EPYC).", "ωB97X-D3(BJ) single points along a path, in PySCF (13 atoms): 930 s on 8 vCPUs (AMD EPYC).", "CCSD(T) in a triple-zeta basis, and MP2 in that and a quadruple-zeta one, in PySCF (8 atoms): 935 s on 16 vCPUs (AMD EPYC).", "CCSD(T) in a triple-zeta basis, and MP2 in that and a quadruple-zeta one, in PySCF (5 atoms): 44 s on 4 vCPUs (AMD EPYC).", "CCSD(T) in a triple-zeta basis, and MP2 in that and a quadruple-zeta one, in PySCF (13 atoms): 6,468 s on 32 vCPUs (AMD EPYC)."]}